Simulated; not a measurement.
{"formula": "LaAg2O4", "space_group": "I4_1/a", "property": "Bader charges", "method": {"name": "r²SCAN, with Bader's analysis of the density", "program": "our DFT code", "known_error": "In our tests on over 100 crystals, our DFT code's and VASP's mean charges of an element differed by 0.01 e in the median, and by about 0.3 e at most, in perchlorates, where our DFT code's match a calculation with all the electrons."}, "notes": ["Sites are numbered by element in the order of the structure's list, and are given only where an element's atoms differ by 0.05 e or more.", "A range is over the atoms of one site, which the magnetic order or its distortion makes unlike.", "A Bader charge is not an oxidation state: in a salt it's usually smaller, and in an alloy it also counts how the atoms share the space.", "Our own script averages the atoms' charges, and gives any maximum of the density on a bond between two like atoms of a non-metal or metalloid to those atoms.", "The remaining notes are on the crystal's structure and ground state.", "r²SCAN can choose the wrong magnetic order, or give one to a crystal that really has none."], "caution": "The crystal's structure or ground state is in some doubt; see the notes after the results.", "values": {"mean_charges_e": {"Ag": 1.02, "La": 2.21, "O": -1.06}, "charges_of_unlike_sites_e": {"Ag": {"from": 0.94, "to": 1.11}}, "mean_basin_volumes_Å3": {"La": 17.7, "Ag": 14.7, "O": 12.4}}, "structure": {"origin_choice": 2, "cell": {"a": 6.103, "c": 10.373}, "sites": [["La", "4a", 0, 0.25, 0.125], ["Ag", "8d", 0, 0, 0.5], ["O", "16f", 0.1484, 0.0495, 0.3217]], "relaxed_in": "r²SCAN", "starting_structure": "a guess, made by putting other elements into a known structure and scaling its cell"}, "ground_state": {"method": "r²SCAN", "program": "our DFT code", "energy_above_hull_meV_per_atom": 0, "magnetic_order": "antiferromagnetic"}, "notes_on_the_results": {"notes": ["The remaining notes are on the crystal's structure and ground state.", "In its magnetic order, a distortion strains the crystal by up to 2.1% and shifts atoms by up to 0.07 Å, which is averaged out in the structure that is given.", "Without a U, the gap in r²SCAN of a compound with moments on an open d shell can be several times too narrow."]}, "run_times": {"this_property": ["Our DFT code, r²SCAN single point with Bader charges (14 atoms, 192 k-points, spin-polarised): 37 s on 16 vCPUs (Intel Xeon)."]}}